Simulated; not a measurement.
{"material": "Pm-3m Rb₃AuO(110) on Cmcm Sr₂Ta₂O₇(010)", "family": "junctions of semiconductors and insulators", "design": {"substrate": "Sr2Ta2O7", "film": "Rb3AuO", "fit": 1}, "method": "One abrupt interface between two stoichiometric slabs in vacuum, at 0 K, with the film strained to the substrate. Indices are on the axes of each space group's standard setting. Each crystal was relaxed beforehand in r²SCAN+rVV10 in VASP. The learned potential PET-MAD ranked its faces and endings, and with D3 chose the arrangement, and but for magnetic metals and some other magnets set the film's thinning and inner displacements and each slab's far face, which DFT holds as they are. r²SCAN+rVV10 in our DFT code (PAW, 480 eV, dipole correction) relaxed up to 6 Å on each side of the interface, and the same atoms of each slab alone, for up to three pairs of endings. The values are those of the pair with the highest work of separation less the cost of its two cuts, which is the potential's less what the bare slabs gain in DFT. Band edges are those of the unstrained bulk crystals in HSE06, plus any spin–orbit shift from r²SCAN in VASP, lined up by the atoms' potentials in each slab's middle, and followed to the interface along any field there.", "check_against_measurements": {"summary": "The valence offsets were compared with published measurements on 103 pairs, whatever face was measured, and the conduction offsets on 40, many of them derived from measured gaps. They were 0.91 and 0.93 eV off (root mean square). Half of the valence offsets were within 0.38 eV, but 19 missed by over 1 eV, and the worst by 3.9 eV. Sorted afterwards, those with a face that is said to be made neutral by a partly filled plane, or with a warning of a field, did no better than predicting no change, and those with a gap of over 6 eV were about 1.2 eV off. The work and the dipole are unchecked. About a fifth of the library was added after this comparison: most of its magnets, ordered alloys and semimetals, every crystal of over 24 atoms, and those with Pr, Nd or a noble gas.", "properties": {"valence offset": {"bar": "missed, with a mean error in a change of 0.92 eV, against a bar of 0.35 and 1.76 for predicting no change", "least_change_taken_as_resolved": "0.95 eV"}, "conduction offset": {"bar": "missed, with a mean error in a change of 0.70 eV, against a bar of 0.35 and 1.42 for predicting no change", "least_change_taken_as_resolved": "0.95 eV"}}}, "known_limit": "Our DFT code often warns that a k-mesh, which is shifted off Γ, lacks the crystal's symmetry. For 107 bulk crystals with that warning, the HSE06 gaps were within 0.1 eV of VASP's. Its effect on the slabs is untested.", "warnings": ["Nothing tests how far the two crystals would react in time, or whether this interface could be grown. Other faces, endings or oxygen contents can give very different values."], "caution": "Some of these results are doubtful; see the notes after them.", "substrate": {"formula": "Sr2Ta2O7", "space_group": "Cmcm", "lattice_lengths_A": [3.955, 27.185, 5.689], "face": "(010)", "cells_in_the_ending": 1, "outer_planes_before_relaxing": "SrO₂, TaO at 1.6 Å", "on_the_relaxed_bare_face": "each element's outermost atom lies at a depth of 0.0 Å for O, 0.4 Å for Sr and 1.2 Å for Ta", "hse06_gap_eV": 4.36, "r2scan_rvv10_gap_without_spin_orbit_coupling_eV": 3.43, "spin_orbit_coupling_included": true, "bare_ionisation_energy_eV": 7.5, "bare_electron_affinity_eV": 3.14}, "film": {"formula": "Rb3AuO", "space_group": "Pm-3m", "lattice_lengths_A": [5.462, 5.462, 5.462], "face": "(110)", "cells_in_the_ending": 1, "outer_planes_before_relaxing": "Rb, RbAuO at 1.9 Å (the cut goes through a plane of Rb₂, and leaves it partly filled, with Rb)", "on_the_relaxed_bare_face": "each element's outermost atom lies at a depth of 0.0 Å for Rb, 1.5 Å for O and 1.7 Å for Au", "note": "The lattice lengths are the unstrained crystal's, and the bare levels the strained film's.", "hse06_gap_eV": 0.97, "r2scan_rvv10_gap_without_spin_orbit_coupling_eV": 0.21, "spin_orbit_coupling_included": true, "bare_ionisation_energy_eV": 2.06, "bare_electron_affinity_eV": 1.09}, "fit": "1 cell of Rb₃AuO(110) on 2 of Sr₂Ta₂O₇(010), with [001] along [001], in 45.0 Å² and 118 atoms; the film is strained by +4.2% and +2.4% in the plane and −1.9% along its normal", "values": {"valence_offset_eV": 3.37, "conduction_offset_eV": -0.01, "work_of_separation_J_per_m2": 0.8, "shortest_distance_across_A": 2.3, "interface_dipole_eV": -2.07, "alignment": "between types I and II, as the two conduction edges are nearly level"}, "standard_errors": {}, "definitions": {"valence_offset_eV": "The film's valence edge less the substrate's.", "conduction_offset_eV": "The film's conduction edge less the substrate's.", "work_of_separation_J_per_m2": "The energy to part the interface into two relaxed slabs, with the film still strained.", "shortest_distance_across_A": "The shortest distance between an atom of the substrate and one of the film.", "interface_dipole_eV": "How far joining raises the film's levels against the substrate's, from where a common vacuum level puts them."}, "search": ["the learned potential PET-MAD, with D3's dispersion, relaxed 32 placings, and has a work of separation of 0.82 J/m² for this one", "Sr₂Ta₂O₇ ends, before relaxing and in one cell of its face, in SrO₂, TaO at 1.6 Å", "Rb₃AuO ends, before relaxing and in one cell of its face, in Rb, RbAuO at 1.9 Å (the cut goes through a plane of Rb₂, and leaves it partly filled, with Rb)"], "other_endings": [], "bonding": "shortest distance across 2.30 Å (O–Sr, the film's atom first); contacts within 1.17 times their covalent radii and 0.7 Å of both atoms' shortest: O–Sr 2.2 per nm² at 2.30 Å, Rb–O 6.7 per nm² at 2.73–3.25 Å, Rb–Sr 2.2 per nm² at 3.28 Å", "structure": {"cell_A": [[0.0, 5.689, 0.0], [-7.91, 0.0, 0.0], [0.0, 0.0, 61.44]], "symbols": "Sr O O Ta O O O Ta Sr O O O O Sr Ta O O O Ta O O Sr Sr O O Ta O O O Ta Sr O O O O Sr Ta O O O Ta O O Sr Sr O O Ta O O O Ta Sr O O O O Sr Ta O O O Ta O O Sr Sr O O Ta O O O Ta Sr O O O O Sr Ta O O O Ta O O Sr Rb Rb Au O Rb Rb Rb Au O Rb Rb Rb Au O Rb Rb Rb Au O Rb Rb Rb Au O Rb Rb Rb Au O Rb", "substrate_atoms": 88, "positions_from_the_learned_potential_A": [[-3.95, 4.26, 7.14], [-1.98, 2.86, 6.63], [-1.98, 5.66, 6.64], [-1.98, 1.42, 7.75], [-3.95, 1.42, 8.11], [-1.98, 2.82, 9.47], [-1.98, 0.03, 9.48], [-1.97, 4.27, 10.7], [-3.95, 1.42, 10.72], [-3.95, 4.27, 10.91], [-1.98, 2.84, 12.19], [-1.98, 0.0, 12.19], [-0.0, 1.42, 13.48], [-0.0, 4.27, 13.65], [-1.98, 1.42, 13.69], [-1.98, 2.89, 14.9], [-1.98, 5.64, 14.9], [-0.0, 4.27, 16.26], [-1.98, 4.27, 16.55], [-1.98, 2.91, 17.82], [-1.98, 5.63, 17.82], [-0.0, 1.42, 17.98], [-1.98, 4.27, 20.0], [-3.95, 2.78, 20.16], [-3.95, 0.06, 20.16], [-3.95, 1.42, 21.44], [-1.98, 1.42, 21.72], [-0.0, 2.8, 23.08], [-0.0, 0.05, 23.08], [-3.95, 4.27, 24.29], [-1.98, 1.42, 24.33], [-1.98, 4.27, 24.51], [-3.95, 2.84, 25.79], [-3.95, 0.0, 25.79], [-1.98, 1.47, 27.07], [-1.98, 4.26, 27.3], [-3.93, 1.42, 27.27], [-4.06, 2.84, 28.53], [-3.92, 5.65, 28.49], [-1.98, 4.15, 29.96], [-3.95, 4.3, 30.25], [-7.72, 2.86, 31.33], [-7.88, 0.05, 31.36], [-1.99, 1.57, 31.8], [-7.91, 4.26, 7.14], [-5.93, 2.86, 6.63], [-5.93, 5.66, 6.64], [-5.93, 1.42, 7.75], [-7.91, 1.42, 8.11], [-5.94, 2.82, 9.47], [-5.93, 0.03, 9.48], [-5.93, 4.27, 10.7], [-7.9, 1.42, 10.72], [-7.91, 4.27, 10.91], [-5.93, 2.84, 12.19], [-5.93, 0.0, 12.19], [-3.95, 1.42, 13.48], [-3.95, 4.27, 13.65], [-5.93, 1.42, 13.69], [-5.93, 2.89, 14.9], [-5.93, 5.64, 14.9], [-3.95, 4.27, 16.26], [-5.93, 4.27, 16.55], [-5.93, 2.91, 17.82], [-5.93, 5.63, 17.82], [-3.95, 1.42, 17.98], [-5.93, 4.27, 20.0], [0.0, 2.78, 20.16], [0.0, 0.06, 20.16], [0.0, 1.42, 21.44], [-5.93, 1.42, 21.72], [-3.95, 2.8, 23.08], [-3.95, 0.05, 23.08], [0.0, 4.27, 24.29], [-5.93, 1.42, 24.33], [-5.93, 4.27, 24.51], [0.0, 2.84, 25.79], [0.0, 0.0, 25.79], [-5.93, 1.36, 27.14], [-5.93, 4.28, 27.24], [-0.01, 1.43, 27.27], [-7.81, 2.86, 28.51], [-0.04, 5.65, 28.49], [-5.93, 4.42, 29.79], [-7.91, 4.31, 30.22], [-4.16, 2.88, 31.39], [-3.99, 0.07, 31.35], [-5.88, 1.45, 30.18], [-3.53, 1.58, 54.81], [-6.02, 4.42, 53.32], [-2.02, 4.43, 53.17], [-5.55, 1.57, 53.32], [-7.9, 1.58, 51.81], [-3.92, 1.57, 51.17], [-1.66, 4.42, 49.59], [-5.61, 4.42, 49.59], [-1.66, 1.57, 49.59], [-3.63, 1.57, 47.7], [-7.59, 1.57, 47.7], [-5.61, 4.42, 45.8], [-1.66, 4.42, 45.8], [-5.61, 1.57, 45.8], [-7.59, 1.57, 43.91], [-3.63, 1.57, 43.91], [-1.66, 4.42, 42.01], [-5.61, 4.42, 42.01], [-1.66, 1.57, 42.01], [-3.63, 1.57, 40.12], [-7.59, 1.57, 40.12], [-5.61, 4.42, 38.23], [-1.66, 4.42, 38.23], [-5.61, 1.57, 38.23], [-7.82, 1.58, 36.53], [-3.69, 1.58, 36.1], [-1.57, 4.43, 34.03], [-5.71, 4.38, 35.01], [-1.53, 1.59, 34.07], [-6.56, 1.52, 33.4]], "relaxed_positions_A": [[-3.95, 4.26, 7.14], [-1.98, 2.86, 6.63], [-1.98, 5.66, 6.64], [-1.98, 1.42, 7.75], [-3.95, 1.42, 8.11], [-1.98, 2.82, 9.47], [-1.98, 0.03, 9.48], [-1.97, 4.27, 10.7], [-3.95, 1.42, 10.72], [-3.95, 4.27, 10.91], [-1.98, 2.84, 12.19], [-1.98, 0.0, 12.19], [0.0, 1.42, 13.48], [0.0, 4.27, 13.65], [-1.98, 1.42, 13.69], [-1.98, 2.89, 14.9], [-1.98, 5.64, 14.9], [0.0, 4.27, 16.26], [-1.98, 4.27, 16.55], [-1.98, 2.91, 17.82], [-1.98, 5.63, 17.82], [0.0, 1.42, 17.98], [-1.98, 4.27, 20.0], [-3.95, 2.78, 20.16], [-3.95, 0.06, 20.16], [-3.95, 1.42, 21.44], [-1.98, 1.42, 21.72], [0.0, 2.8, 23.08], [0.0, 0.05, 23.08], [-3.95, 4.27, 24.29], [-1.98, 1.42, 24.33], [-1.98, 4.27, 24.51], [-3.95, 2.84, 25.79], [-3.95, 0.0, 25.79], [-1.98, 1.48, 27.07], [-1.99, 4.26, 27.32], [-3.94, 1.42, 27.28], [-4.06, 2.85, 28.53], [-3.93, 5.65, 28.49], [-1.99, 4.17, 29.95], [-3.96, 4.3, 30.26], [-7.73, 2.86, 31.34], [-7.88, 0.03, 31.38], [-2.0, 1.56, 31.84], [-7.91, 4.26, 7.14], [-5.93, 2.86, 6.63], [-5.93, 5.66, 6.64], [-5.93, 1.42, 7.75], [-7.91, 1.42, 8.11], [-5.94, 2.82, 9.47], [-5.93, 0.03, 9.48], [-5.93, 4.27, 10.7], [-7.9, 1.42, 10.72], [-7.91, 4.27, 10.91], [-5.93, 2.84, 12.19], [-5.93, 0.0, 12.19], [-3.95, 1.42, 13.48], [-3.95, 4.27, 13.65], [-5.93, 1.42, 13.69], [-5.93, 2.89, 14.9], [-5.93, 5.64, 14.9], [-3.95, 4.27, 16.26], [-5.93, 4.27, 16.55], [-5.93, 2.91, 17.82], [-5.93, 5.63, 17.82], [-3.95, 1.42, 17.98], [-5.93, 4.27, 20.0], [0.0, 2.78, 20.16], [0.0, 0.06, 20.16], [0.0, 1.42, 21.44], [-5.93, 1.42, 21.72], [-3.95, 2.8, 23.08], [-3.95, 0.05, 23.08], [0.0, 4.27, 24.29], [-5.93, 1.42, 24.33], [-5.93, 4.27, 24.51], [0.0, 2.84, 25.79], [0.0, 0.0, 25.79], [-5.94, 1.37, 27.12], [-5.93, 4.28, 27.25], [-0.02, 1.43, 27.27], [-7.82, 2.87, 28.51], [-0.04, 5.66, 28.49], [-5.94, 4.41, 29.79], [-7.92, 4.3, 30.23], [-4.17, 2.88, 31.39], [-4.01, 0.06, 31.37], [-5.89, 1.43, 30.21], [-3.44, 1.58, 54.77], [-5.93, 4.43, 53.28], [-1.93, 4.43, 53.13], [-5.46, 1.57, 53.28], [-7.81, 1.58, 51.77], [-3.83, 1.58, 51.13], [-1.57, 4.42, 49.55], [-5.52, 4.42, 49.55], [-1.57, 1.58, 49.55], [-3.54, 1.58, 47.65], [-7.5, 1.58, 47.65], [-5.52, 4.42, 45.76], [-1.57, 4.42, 45.76], [-5.52, 1.58, 45.76], [-7.5, 1.58, 43.86], [-3.54, 1.58, 43.86], [-1.57, 4.42, 41.97], [-5.52, 4.42, 41.97], [-1.57, 1.58, 41.97], [-3.54, 1.58, 40.08], [-7.5, 1.58, 40.08], [-5.52, 4.42, 38.18], [-1.57, 4.42, 38.18], [-5.52, 1.58, 38.18], [-7.78, 1.59, 36.59], [-3.67, 1.57, 36.03], [-1.3, 4.42, 34.05], [-5.74, 4.38, 34.95], [-1.46, 1.58, 34.08], [-6.56, 1.53, 33.42]], "largest_force_eV_per_A": 0.049}, "notes_on_the_results": {"warnings": ["Rb₃AuO's bare levels, and so the dipole, are those of its partly filled plane, and may be far from a real surface's. So may the line-up, where the crystals hardly bond.", "The joined cell has rearranged, moving an atom of Sr in Sr₂Ta₂O₇ by 1.4 Å and an atom of Rb in Rb₃AuO by 1.3 Å, and another search could end elsewhere."]}, "run_times": ["structure search with the learned potential PET-MAD and D3 (118 atoms): 348 s on 16 vCPUs (AMD EPYC).", "r²SCAN+rVV10 potentials and edges of a bulk crystal in our DFT code, 2 runs (5 to 22 atoms): 7 to 10 s each on 16 vCPUs (AMD EPYC, Intel Xeon).", "HSE06 band edges of a bulk crystal in our DFT code (22 atoms): 16 s on 60 vCPUs (Intel Xeon).", "HSE06 band edges of a bulk crystal in our DFT code (5 atoms): 9 s on 16 vCPUs (AMD EPYC).", "r²SCAN+rVV10 relaxation of a slab in our DFT code, 3 runs (30 to 118 atoms): 34 to 497 s each on 16 vCPUs (Intel Xeon).", "r²SCAN+rVV10 single point of a slab in our DFT code, 3 runs (30 to 118 atoms): 46 to 306 s each on 16 vCPUs (Intel Xeon)."]}